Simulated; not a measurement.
{"material": "Pm-3m ZrRu(110) on Fm-3m CeO₂(110)", "family": "metals on semiconductors and insulators", "design": {"substrate": "CeO2", "film": "ZrRu", "fit": 1}, "method": "One abrupt interface between two stoichiometric slabs in vacuum, at 0 K, with the film strained to the substrate. Indices are on the axes of each space group's standard setting. Each crystal was relaxed beforehand in r²SCAN+rVV10 in VASP. The learned potential PET-MAD ranked its faces and endings, and with D3 chose the arrangement, and but for magnetic metals and some other magnets set the film's thinning and inner displacements and each slab's far face, which DFT holds as they are. r²SCAN+rVV10 in our DFT code (PAW, 480 eV, dipole correction) relaxed up to 6 Å on each side of the interface, and the same atoms of each slab alone, for up to three pairs of endings. The values are those of the pair with the highest work of separation less the cost of its two cuts, which is the potential's less what the bare slabs gain in DFT. Band edges are those of the unstrained bulk crystals in HSE06, plus any spin–orbit shift from r²SCAN in VASP, lined up by the atoms' potentials in each slab's middle, and followed to the interface along any field there.", "check_against_measurements": {"summary": "The barriers were compared with published measurements on 249 pairs, whatever face was measured and with a pair's two barriers related by its measured gap, and were 0.45 eV off for electrons and 0.53 for holes (root mean square), with the largest misses on wide gaps. Their differences between two substrates under one metal beat predicting none, though for electrons only narrowly without the gaps of over 5 eV, but those between two metals on one substrate didn't: they were 0.44 eV off against 0.38, though 70% of those measured at 0.2 eV or more had the right sign. The works were compared with those of 62 pairs, mostly from liquid drops on ceramics or glass and then raised by 28% (the median by which the solid metals' calculated surface energies exceed their liquids' measured surface tensions), and were 0.76 J/m² too high on average, most of all on nitrides, SiC and diamond, and their differences were worse than predicting none (1.04 against 0.54 J/m²). The dipole is unchecked. Where two metals' barriers were calculated to differ by 0.65 eV or more, the measured difference was typically a third of that, so a ranking of metals is the calculation's, and may not hold in real contacts. The 25 electron barriers that were calculated at 0.6 eV or less, with 1.5 eV or more for holes, were 0.5 eV too low on average. About a fifth of the library was added after this comparison: most of its magnets, ordered alloys and semimetals, every crystal of over 24 atoms, and those with Pr, Nd or a noble gas. Eleven electron barriers with those metals, seven of them Cr's, were then 0.77 eV off, or 0.43 without Cr on BN, which was 2.2 eV too low. Three more were stopped unfinished.", "properties": {"electron barrier": {"bar": "missed, with an error in a change of substrate of 0.63 eV, against a bar of 0.40 and 1.31 for predicting no change", "least_change_taken_as_resolved": "0.65 eV"}, "hole barrier": {"bar": "missed, with an error in a change of substrate of 0.80 eV, against a bar of 0.40 and 1.71 for predicting no change", "least_change_taken_as_resolved": "0.8 eV"}}, "failed": {"a barrier's change between two metals on one substrate": "an error of 0.44 eV, against a bar of 0.40 and 0.38 for predicting no change", "work of separation": "an error in a change of 1.04 J/m², against a bar of 0.45 and 0.54 for predicting no change"}}, "known_limit": "Against measurements of liquid metals on crystals with a gap, this method's works of separation did worse than predicting no change. They are those of ideal, clean faces, and can be many times the measured ones, above all on diamond, SiC and nitrides.", "warnings": ["Nothing tests how far the two crystals would react in time, or whether this interface could be grown. Other faces, endings or oxygen contents can give very different values."], "caution": "Some of these results are doubtful; see the notes after them.", "substrate": {"formula": "CeO2", "space_group": "Fm-3m", "lattice_lengths_A": [5.422, 5.422, 5.422], "face": "(110)", "cells_in_the_ending": 1, "outer_planes_before_relaxing": "CeO₂, CeO₂ at 1.9 Å", "on_the_relaxed_bare_face": "each element's outermost atom lies at a depth of 0.0 Å for O and 0.1 Å for Ce", "hse06_gap_eV": 3.48, "r2scan_rvv10_gap_without_spin_orbit_coupling_eV": 2.23, "spin_orbit_coupling_included": true, "bare_ionisation_energy_eV": 6.05, "bare_electron_affinity_eV": 2.57}, "film": {"formula": "ZrRu", "space_group": "Pm-3m", "lattice_lengths_A": [3.254, 3.254, 3.254], "face": "(110)", "cells_in_the_ending": 1, "outer_planes_before_relaxing": "ZrRu, ZrRu at 2.3 Å", "on_the_relaxed_bare_face": "each element's outermost atom lies at a depth of 0.0 Å for Zr and 0.3 Å for Ru", "note": "The lattice lengths are the unstrained crystal's, and the bare levels the strained film's.", "bare_work_function_eV": 4.34}, "fit": "3 cells of ZrRu(110) on 2 of CeO₂(110), with [1-11] along [001], in 41.6 Å² and 90 atoms; the film is strained by −3.8% and −3.8% in the plane and +3.4% along its normal", "values": {"electron_barrier_eV": 0.69, "hole_barrier_eV": 2.78, "work_of_separation_J_per_m2": 2.55, "shortest_distance_across_A": 2.13, "interface_dipole_eV": 1.07}, "standard_errors": {"electron_barrier_eV": 0.2, "hole_barrier_eV": 0.2, "interface_dipole_eV": 0.2}, "definitions": {"electron_barrier_eV": "The substrate's conduction edge less the Fermi level.", "hole_barrier_eV": "The Fermi level less the substrate's valence edge.", "work_of_separation_J_per_m2": "The energy to part the interface into two relaxed slabs, with the film still strained.", "shortest_distance_across_A": "The shortest distance between an atom of the substrate and one of the film.", "interface_dipole_eV": "How far joining raises the film's levels against the substrate's, from where a common vacuum level puts them.", "standard_errors": "Rough allowances for tied endings, a field in a slab, charge in r²SCAN's bands or a semimetal's gap on the k-mesh. They aren't statistical, and leave out the method's own error."}, "search": ["the learned potential PET-MAD, with D3's dispersion, relaxed 32 placings, and has a work of separation of 3.00 J/m² for this one", "CeO₂ ends, before relaxing and in one cell of its face, in CeO₂, CeO₂ at 1.9 Å", "ZrRu ends, before relaxing and in one cell of its face, in ZrRu, ZrRu at 2.3 Å"], "other_endings": [], "bonding": "shortest distance across 2.13 Å (Ru–O, the film's atom first); contacts within 1.17 times their covalent radii and 0.7 Å of both atoms' shortest: Ru–O 4.8 per nm² at 2.13–2.18 Å, Zr–O 14.4 per nm² at 2.18–2.44 Å, Ru–Ce 2.4 per nm² at 3.20 Å", "structure": {"cell_A": [[0.0, 5.422, 0.0], [-7.668, 0.0, 0.0], [0.0, 0.0, 43.2]], "symbols": "Ce O O Ce O O Ce O O Ce O O Ce O O Ce O O Ce O O Ce O O Ce O O Ce O O Ce O O Ce O O Ce O O Ce O O Ce O O Ce O O Ce O O Ce O O Ce O O Ce O O Zr Ru Zr Ru Zr Ru Zr Ru Zr Ru Zr Ru Zr Ru Zr Ru Zr Ru Zr Ru Zr Ru Zr Ru Zr Ru Zr Ru Zr Ru", "substrate_atoms": 60, "positions_from_the_learned_potential_A": [[-1.92, 2.71, 7.0], [-3.84, 3.99, 6.88], [-7.67, 1.42, 6.88], [-3.83, 5.42, 8.64], [-1.91, 1.36, 8.75], [-1.92, 4.06, 8.75], [-1.92, 2.71, 10.71], [-3.84, 4.06, 10.67], [-3.83, 1.35, 10.67], [-0.0, 0.0, 12.58], [-1.92, 1.36, 12.58], [-1.92, 4.07, 12.58], [-1.92, 2.71, 14.49], [-0.0, 4.07, 14.49], [-3.83, 1.36, 14.49], [-3.83, 0.0, 16.41], [-1.92, 1.36, 16.41], [-1.92, 4.07, 16.41], [-1.92, 2.71, 18.33], [-3.83, 4.07, 18.33], [-0.0, 1.36, 18.33], [-3.83, 0.01, 20.18], [-1.9, 1.36, 20.3], [-1.91, 4.05, 20.35], [-1.93, 2.67, 22.13], [-3.84, 4.01, 22.39], [-3.84, 1.32, 22.14], [-3.91, 0.03, 24.0], [-2.06, 1.27, 24.28], [-1.52, 4.4, 25.37], [-5.75, 2.71, 7.0], [-0.01, 3.99, 6.88], [-3.83, 1.42, 6.88], [-7.67, 5.42, 8.64], [-5.75, 1.36, 8.75], [-5.75, 4.06, 8.75], [-5.75, 2.71, 10.71], [-0.0, 4.06, 10.67], [-7.67, 1.35, 10.67], [-3.83, 0.0, 12.58], [-5.75, 1.36, 12.58], [-5.75, 4.07, 12.58], [-5.75, 2.71, 14.49], [-3.83, 4.07, 14.49], [0.0, 1.36, 14.49], [0.0, 0.0, 16.41], [-5.75, 1.36, 16.41], [-5.75, 4.07, 16.41], [-5.75, 2.71, 18.33], [0.0, 4.07, 18.33], [-3.83, 1.36, 18.33], [-0.01, 5.42, 20.2], [-5.77, 1.37, 20.28], [-5.76, 4.08, 20.32], [-5.75, 2.71, 22.09], [-0.0, 4.14, 22.49], [-7.66, 1.43, 22.22], [-7.62, 0.31, 24.11], [-5.55, 1.59, 24.22], [-5.96, 4.23, 25.21], [-2.44, 0.6, 36.32], [-2.44, 3.31, 36.02], [-1.16, 2.41, 33.88], [-3.72, 1.5, 33.85], [-2.44, 0.6, 31.47], [-2.44, 3.31, 31.47], [-1.2, 2.39, 29.12], [-3.72, 1.5, 29.07], [-2.33, 0.71, 26.54], [-2.55, 3.28, 26.86], [-5.0, 2.41, 36.32], [-5.0, 5.12, 36.02], [-3.72, 4.22, 33.88], [-6.28, 3.31, 33.85], [-5.0, 2.41, 31.47], [-5.0, 5.12, 31.47], [-3.74, 4.2, 28.99], [-6.28, 3.33, 29.12], [-5.11, 2.41, 26.15], [-4.94, 5.21, 26.86], [-7.55, 4.22, 36.32], [-7.56, 1.5, 36.02], [-6.28, 0.6, 33.88], [-1.17, 5.12, 33.85], [-7.56, 4.22, 31.47], [-7.56, 1.5, 31.47], [-6.22, 0.64, 29.08], [-1.17, 5.1, 29.1], [-7.56, 4.11, 26.74], [-7.51, 1.49, 27.04]], "relaxed_positions_A": [[-1.92, 2.71, 7.0], [-3.84, 3.99, 6.88], [-7.67, 1.42, 6.88], [-3.83, 5.42, 8.64], [-1.91, 1.36, 8.75], [-1.92, 4.06, 8.75], [-1.92, 2.71, 10.71], [-3.84, 4.06, 10.67], [-3.83, 1.35, 10.67], [0.0, 0.0, 12.58], [-1.92, 1.36, 12.58], [-1.92, 4.07, 12.58], [-1.92, 2.71, 14.49], [0.0, 4.07, 14.49], [-3.83, 1.36, 14.49], [-3.83, 0.0, 16.41], [-1.92, 1.36, 16.41], [-1.92, 4.07, 16.41], [-1.92, 2.71, 18.33], [-3.83, 4.07, 18.33], [0.0, 1.36, 18.33], [-3.83, 0.01, 20.19], [-1.91, 1.36, 20.29], [-1.91, 4.05, 20.34], [-1.92, 2.66, 22.14], [-3.83, 4.01, 22.43], [-3.85, 1.31, 22.15], [-3.9, 0.06, 24.0], [-2.04, 1.32, 24.24], [-1.54, 4.44, 25.39], [-5.75, 2.71, 7.0], [-0.01, 3.99, 6.88], [-3.83, 1.42, 6.88], [-7.67, 5.42, 8.64], [-5.75, 1.36, 8.75], [-5.75, 4.06, 8.75], [-5.75, 2.71, 10.71], [-0.0, 4.06, 10.67], [-7.67, 1.35, 10.67], [-3.83, 0.0, 12.58], [-5.75, 1.36, 12.58], [-5.75, 4.07, 12.58], [-5.75, 2.71, 14.49], [-3.83, 4.07, 14.49], [0.0, 1.36, 14.49], [0.0, 0.0, 16.41], [-5.75, 1.36, 16.41], [-5.75, 4.07, 16.41], [-5.75, 2.71, 18.33], [0.0, 4.07, 18.33], [-3.83, 1.36, 18.33], [-0.01, 5.43, 20.22], [-5.76, 1.37, 20.27], [-5.76, 4.07, 20.32], [-5.75, 2.7, 22.1], [-0.0, 4.12, 22.51], [-7.66, 1.41, 22.2], [-7.63, 0.29, 24.09], [-5.58, 1.61, 24.23], [-5.93, 4.26, 25.23], [-2.44, 0.63, 36.34], [-2.44, 3.34, 36.03], [-1.16, 2.43, 33.9], [-3.72, 1.53, 33.87], [-2.44, 0.63, 31.48], [-2.44, 3.34, 31.48], [-1.18, 2.43, 29.14], [-3.71, 1.53, 29.11], [-2.32, 0.73, 26.59], [-2.51, 3.3, 26.9], [-4.99, 2.44, 36.34], [-4.99, 5.14, 36.03], [-3.71, 4.24, 33.9], [-6.27, 3.34, 33.87], [-4.99, 2.43, 31.48], [-4.99, 5.14, 31.48], [-3.74, 4.22, 29.02], [-6.28, 3.36, 29.16], [-5.12, 2.43, 26.2], [-4.92, 5.25, 26.88], [-7.55, 4.24, 36.34], [-7.55, 1.53, 36.03], [-6.27, 0.63, 33.9], [-1.16, 5.14, 33.87], [-7.55, 4.24, 31.48], [-7.55, 1.53, 31.48], [-6.23, 0.65, 29.11], [-1.17, 5.13, 29.15], [-7.54, 4.17, 26.76], [-7.5, 1.52, 27.04]], "largest_force_eV_per_A": 0.019}, "notes_on_the_results": {"warnings": ["The Fermi level has reached r²SCAN's own conduction band, whose carriers hold it back, so the barriers are less sure. The edges are read just behind the relaxed atoms.", "The joined cell has rearranged, moving an atom of O in CeO₂ by 1.4 Å, and another search could end elsewhere."]}, "run_times": ["structure search with the learned potential PET-MAD and D3 (90 atoms): 145 s on 16 vCPUs (AMD EPYC).", "r²SCAN+rVV10 potentials and edges of a bulk crystal in our DFT code (3 atoms): 14 s on 16 vCPUs (AMD EPYC).", "HSE06 band edges of a bulk crystal in our DFT code (3 atoms): 74 s on 16 vCPUs (AMD EPYC).", "r²SCAN+rVV10 relaxation of a slab in our DFT code, 2 runs (60 to 90 atoms): 239 to 6,619 s each on 16 vCPUs (AMD EPYC, Intel Xeon).", "r²SCAN+rVV10 single point of a slab in our DFT code, 2 runs (60 to 90 atoms): 198 to 3,076 s each on 16 vCPUs (AMD EPYC, Intel Xeon).", "r²SCAN+rVV10 relaxation of a slab in our DFT code (30 atoms): 30 s on 16 vCPUs (Intel Xeon).", "r²SCAN+rVV10 single point of a slab in our DFT code (30 atoms): 26 s on 16 vCPUs (Intel Xeon)."]}